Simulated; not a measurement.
{"material": "Pm-3m MgPd(110) on Pa-3 PtP₂(110)", "family": "metals on semiconductors and insulators", "design": {"substrate": "PtP2", "film": "MgPd", "fit": 1}, "method": "One abrupt interface between two stoichiometric slabs in vacuum, at 0 K, with the film strained to the substrate. Indices are on the axes of each space group's standard setting. Each crystal was relaxed beforehand in r²SCAN+rVV10 in VASP. The learned potential PET-MAD ranked its faces and endings, and with D3 chose the arrangement, and but for magnetic metals and some other magnets set the film's thinning and inner displacements and each slab's far face, which DFT holds as they are. r²SCAN+rVV10 in our DFT code (PAW, 480 eV, dipole correction) relaxed up to 6 Å on each side of the interface, and the same atoms of each slab alone, for up to three pairs of endings. The values are those of the pair with the highest work of separation less the cost of its two cuts, which is the potential's less what the bare slabs gain in DFT. Band edges are those of the unstrained bulk crystals in HSE06, plus any spin–orbit shift from r²SCAN in VASP, lined up by the atoms' potentials in each slab's middle, and followed to the interface along any field there.", "check_against_measurements": {"summary": "The barriers were compared with published measurements on 249 pairs, whatever face was measured and with a pair's two barriers related by its measured gap, and were 0.45 eV off for electrons and 0.53 for holes (root mean square), with the largest misses on wide gaps. Their differences between two substrates under one metal beat predicting none, though for electrons only narrowly without the gaps of over 5 eV, but those between two metals on one substrate didn't: they were 0.44 eV off against 0.38, though 70% of those measured at 0.2 eV or more had the right sign. The works were compared with those of 62 pairs, mostly from liquid drops on ceramics or glass and then raised by 28% (the median by which the solid metals' calculated surface energies exceed their liquids' measured surface tensions), and were 0.76 J/m² too high on average, most of all on nitrides, SiC and diamond, and their differences were worse than predicting none (1.04 against 0.54 J/m²). The dipole is unchecked. Where two metals' barriers were calculated to differ by 0.65 eV or more, the measured difference was typically a third of that, so a ranking of metals is the calculation's, and may not hold in real contacts. The 25 electron barriers that were calculated at 0.6 eV or less, with 1.5 eV or more for holes, were 0.5 eV too low on average. About a fifth of the library was added after this comparison: most of its magnets, ordered alloys and semimetals, every crystal of over 24 atoms, and those with Pr, Nd or a noble gas. Eleven electron barriers with those metals, seven of them Cr's, were then 0.77 eV off, or 0.43 without Cr on BN, which was 2.2 eV too low. Three more were stopped unfinished.", "properties": {"electron barrier": {"bar": "missed, with an error in a change of substrate of 0.63 eV, against a bar of 0.40 and 1.31 for predicting no change", "least_change_taken_as_resolved": "0.65 eV"}, "hole barrier": {"bar": "missed, with an error in a change of substrate of 0.80 eV, against a bar of 0.40 and 1.71 for predicting no change", "least_change_taken_as_resolved": "0.8 eV"}}, "failed": {"a barrier's change between two metals on one substrate": "an error of 0.44 eV, against a bar of 0.40 and 0.38 for predicting no change", "work of separation": "an error in a change of 1.04 J/m², against a bar of 0.45 and 0.54 for predicting no change"}}, "known_limit": "Against measurements of liquid metals on crystals with a gap, this method's works of separation did worse than predicting no change. They are those of ideal, clean faces, and can be many times the measured ones, above all on diamond, SiC and nitrides.", "warnings": ["Nothing tests how far the two crystals would react in time, or whether this interface could be grown. Other faces, endings or oxygen contents can give very different values."], "caution": "Some of these results are doubtful; see the notes after them.", "substrate": {"formula": "PtP2", "space_group": "Pa-3", "lattice_lengths_A": [5.713, 5.713, 5.713], "face": "(110)", "cells_in_the_ending": 1, "outer_planes_before_relaxing": "P, Pt₂P₂ at 0.9 Å, P₂ at 1.9 Å, Pt₂P₂ at 2.9 Å (the cut goes through a plane of P₂, and leaves it partly filled, with P)", "on_the_relaxed_bare_face": "each element's outermost atom lies at a depth of 0.0 Å for P and 1.0 Å for Pt", "hse06_gap_eV": 1.76, "r2scan_rvv10_gap_without_spin_orbit_coupling_eV": 1.41, "spin_orbit_coupling_included": true, "bare_ionisation_energy_eV": 5.83, "bare_electron_affinity_eV": 4.08}, "film": {"formula": "MgPd", "space_group": "Pm-3m", "lattice_lengths_A": [3.142, 3.142, 3.142], "face": "(110)", "cells_in_the_ending": 1, "outer_planes_before_relaxing": "MgPd, MgPd at 2.2 Å", "on_the_relaxed_bare_face": "each element's outermost atom lies at a depth of 0.0 Å for Mg and 0.2 Å for Pd", "note": "The lattice lengths are the unstrained crystal's, and the bare levels the strained film's.", "bare_work_function_eV": 4.09}, "fit": "3 cells of MgPd(110) on 1 of PtP₂(110), with [1-11] along [001], in 46.2 Å² and 102 atoms; the film is strained by +5.0% and +5.0% in the plane and −3.9% along its normal", "values": {"electron_barrier_eV": 1.02, "hole_barrier_eV": 0.74, "work_of_separation_J_per_m2": 2.59, "shortest_distance_across_A": 2.32, "interface_dipole_eV": -1.01}, "standard_errors": {}, "definitions": {"electron_barrier_eV": "The substrate's conduction edge less the Fermi level.", "hole_barrier_eV": "The Fermi level less the substrate's valence edge.", "work_of_separation_J_per_m2": "The energy to part the interface into two relaxed slabs, with the film still strained.", "shortest_distance_across_A": "The shortest distance between an atom of the substrate and one of the film.", "interface_dipole_eV": "How far joining raises the film's levels against the substrate's, from where a common vacuum level puts them."}, "search": ["the learned potential PET-MAD, with D3's dispersion, relaxed 32 placings, and has a work of separation of 2.91 J/m² for this one", "PtP₂ ends, before relaxing and in one cell of its face, in P, Pt₂P₂ at 0.9 Å, P₂ at 1.9 Å, Pt₂P₂ at 2.9 Å (the cut goes through a plane of P₂, and leaves it partly filled, with P)", "MgPd ends, before relaxing and in one cell of its face, in MgPd, MgPd at 2.2 Å"], "other_endings": [], "bonding": "shortest distance across 2.32 Å (Pd–P, the film's atom first); contacts within 1.17 times their covalent radii and 0.7 Å of both atoms' shortest: Pd–P 8.7 per nm² at 2.32–2.46 Å, Mg–P 6.5 per nm² at 2.52–2.88 Å, Pd–Pt 4.3 per nm² at 2.76–2.80 Å, Mg–Pt 8.7 per nm² at 2.80–3.00 Å", "structure": {"cell_A": [[5.713, 0.0, 0.0], [0.0, 8.079, 0.0], [0.0, 0.0, 48.0]], "symbols": "P Pt Pt P P P P Pt Pt P P P P Pt Pt P P P P Pt Pt P P P P Pt Pt P P P P Pt Pt P P P P Pt Pt P P P P Pt Pt P P P P Pt Pt P P P P Pt Pt P P P P Pt Pt P P P Mg Pd Mg Pd Mg Pd Mg Pd Mg Pd Mg Pd Mg Pd Mg Pd Mg Pd Mg Pd Mg Pd Mg Pd Mg Pd Mg Pd Mg Pd Mg Pd Mg Pd Mg Pd", "substrate_atoms": 66, "positions_from_the_learned_potential_A": [[3.56, 0.91, 7.09], [0.05, 3.97, 8.09], [5.61, 0.21, 8.06], [2.21, 4.77, 7.8], [3.59, 3.02, 8.03], [2.2, 0.08, 8.7], [5.08, 6.11, 8.87], [2.84, 2.01, 10.07], [2.87, 6.04, 9.82], [5.06, 1.16, 10.04], [0.66, 2.87, 9.97], [0.62, 6.07, 10.71], [3.48, 4.07, 11.06], [5.71, 8.06, 11.96], [5.71, 4.06, 11.94], [2.22, 0.84, 12.0], [3.48, 7.16, 11.92], [2.23, 4.04, 12.84], [5.08, 2.02, 13.08], [2.86, 6.06, 13.97], [2.86, 2.02, 13.97], [5.08, 5.17, 13.97], [0.63, 6.95, 13.97], [0.63, 2.02, 14.86], [3.48, 0.0, 15.1], [0.0, 4.04, 15.99], [0.0, 0.0, 15.99], [2.23, 4.93, 15.99], [3.48, 3.15, 15.99], [2.23, 0.0, 16.88], [5.08, 6.06, 17.12], [2.86, 2.02, 18.01], [2.86, 6.06, 18.01], [5.08, 1.13, 18.01], [0.63, 2.91, 18.01], [0.63, 6.06, 18.9], [3.48, 4.04, 19.14], [0.0, 0.0, 20.03], [0.0, 4.04, 20.03], [2.23, 0.89, 20.03], [3.48, 7.19, 20.03], [2.23, 4.04, 20.92], [5.08, 2.02, 21.16], [2.86, 6.06, 22.05], [2.86, 2.02, 22.05], [5.08, 5.17, 22.05], [0.63, 6.95, 22.05], [0.63, 2.02, 22.94], [3.48, 0.0, 23.18], [5.71, 4.04, 24.05], [5.71, 8.08, 24.06], [2.23, 4.93, 24.08], [3.48, 3.16, 24.06], [2.23, 8.07, 24.96], [5.09, 6.06, 25.21], [2.85, 2.02, 26.05], [2.86, 6.04, 26.11], [5.08, 1.14, 26.08], [0.62, 2.9, 26.04], [0.64, 6.05, 26.99], [3.48, 4.03, 27.26], [0.02, 0.0, 28.0], [5.69, 4.0, 28.0], [2.21, 0.88, 28.07], [3.58, 7.23, 28.16], [2.03, 3.71, 28.95], [3.6, 0.7, 40.91], [2.64, 6.09, 40.72], [1.7, 7.44, 38.71], [4.55, 7.44, 38.75], [3.6, 0.71, 36.61], [2.65, 6.09, 36.61], [1.69, 7.46, 34.49], [4.53, 7.46, 34.55], [3.6, 0.74, 32.45], [2.67, 6.11, 32.4], [1.68, 7.4, 30.22], [4.53, 7.49, 30.41], [5.5, 6.09, 40.91], [4.55, 3.39, 40.72], [3.6, 4.74, 38.71], [0.74, 4.75, 38.75], [5.5, 6.09, 36.61], [4.55, 3.4, 36.61], [3.63, 4.72, 34.47], [0.8, 4.72, 34.48], [5.49, 6.16, 32.51], [4.63, 3.37, 32.29], [3.89, 4.92, 30.15], [0.81, 4.95, 30.48], [1.69, 3.39, 40.91], [0.74, 0.7, 40.72], [5.5, 2.05, 38.71], [2.65, 2.05, 38.75], [1.7, 3.4, 36.61], [0.74, 0.71, 36.61], [5.52, 2.07, 34.48], [2.63, 2.07, 34.5], [1.8, 3.37, 32.3], [0.72, 0.74, 32.33], [5.57, 2.04, 29.97], [2.82, 1.87, 30.14]], "relaxed_positions_A": [[3.56, 0.91, 7.09], [0.05, 3.97, 8.09], [5.61, 0.21, 8.06], [2.21, 4.77, 7.8], [3.59, 3.02, 8.03], [2.2, 0.08, 8.7], [5.08, 6.11, 8.87], [2.84, 2.01, 10.07], [2.87, 6.04, 9.82], [5.06, 1.16, 10.04], [0.66, 2.87, 9.97], [0.62, 6.07, 10.71], [3.48, 4.07, 11.06], [5.71, 8.06, 11.96], [5.71, 4.06, 11.94], [2.22, 0.84, 12.0], [3.48, 7.16, 11.92], [2.23, 4.04, 12.84], [5.08, 2.02, 13.08], [2.86, 6.06, 13.97], [2.86, 2.02, 13.97], [5.08, 5.17, 13.97], [0.63, 6.95, 13.97], [0.63, 2.02, 14.86], [3.48, 0.0, 15.1], [0.0, 4.04, 15.99], [0.0, 0.0, 15.99], [2.23, 4.93, 15.99], [3.48, 3.15, 15.99], [2.23, 0.0, 16.88], [5.08, 6.06, 17.12], [2.86, 2.02, 18.01], [2.86, 6.06, 18.01], [5.08, 1.13, 18.01], [0.63, 2.91, 18.01], [0.63, 6.06, 18.9], [3.48, 4.04, 19.14], [0.0, 0.0, 20.03], [0.0, 4.04, 20.03], [2.23, 0.89, 20.03], [3.48, 7.19, 20.03], [2.23, 4.04, 20.92], [5.08, 2.02, 21.16], [2.86, 6.06, 22.05], [2.86, 2.02, 22.05], [5.08, 5.17, 22.05], [0.63, 6.95, 22.05], [0.63, 2.02, 22.94], [3.48, 0.0, 23.18], [5.71, 4.04, 24.06], [5.71, 8.08, 24.07], [2.23, 4.93, 24.08], [3.49, 3.15, 24.07], [2.23, 8.06, 24.96], [5.1, 6.05, 25.22], [2.85, 2.02, 26.06], [2.86, 6.04, 26.12], [5.08, 1.14, 26.08], [0.61, 2.9, 26.06], [0.65, 6.04, 27.02], [3.47, 4.02, 27.29], [0.03, 0.01, 28.03], [5.68, 3.98, 28.02], [2.23, 0.87, 28.09], [3.57, 7.24, 28.17], [2.04, 3.74, 28.97], [3.59, 0.72, 40.99], [2.63, 6.11, 40.8], [1.69, 7.46, 38.79], [4.54, 7.46, 38.82], [3.59, 0.73, 36.69], [2.64, 6.11, 36.69], [1.67, 7.48, 34.55], [4.52, 7.47, 34.6], [3.58, 0.76, 32.49], [2.65, 6.13, 32.45], [1.63, 7.41, 30.29], [4.49, 7.53, 30.43], [5.49, 6.11, 40.99], [4.54, 3.42, 40.8], [3.59, 4.77, 38.79], [0.73, 4.77, 38.82], [5.49, 6.11, 36.69], [4.54, 3.42, 36.69], [3.62, 4.74, 34.53], [0.79, 4.75, 34.54], [5.47, 6.18, 32.54], [4.63, 3.4, 32.34], [3.87, 4.94, 30.21], [0.8, 4.91, 30.53], [1.68, 3.41, 40.99], [0.73, 0.72, 40.8], [5.49, 2.07, 38.79], [2.63, 2.07, 38.82], [1.68, 3.42, 36.69], [0.73, 0.73, 36.69], [5.5, 2.09, 34.54], [2.63, 2.08, 34.57], [1.8, 3.37, 32.38], [0.68, 0.76, 32.38], [5.57, 2.06, 30.06], [2.82, 1.88, 30.15]], "largest_force_eV_per_A": 0.013}, "notes_on_the_results": {"warnings": ["Alone, the slab of PtP₂ has states deep in its gap, as a face that isn't fully reconstructed does. Its bare levels, the dipole and the work may therefore be far from a real surface's, and so may the line-up where the crystals hardly bond."]}, "run_times": ["structure search with the learned potential PET-MAD and D3 (102 atoms): 236 s on 16 vCPUs (AMD EPYC).", "r²SCAN+rVV10 potentials and edges of a bulk crystal in our DFT code (12 atoms): 4 s on 16 vCPUs (AMD EPYC).", "HSE06 band edges of a bulk crystal in our DFT code (12 atoms): 7 s on 16 vCPUs (AMD EPYC).", "r²SCAN+rVV10 relaxation of a slab in our DFT code, 3 runs (36 to 102 atoms): 20 to 317 s each on 16 vCPUs (Intel Xeon).", "r²SCAN+rVV10 single point of a slab in our DFT code, 3 runs (36 to 102 atoms): 75 to 282 s each on 16 vCPUs (Intel Xeon)."]}